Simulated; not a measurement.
{"title": "Ordered monolayers of R–NH₂ (R = phenyl) on bare NiAl(110)", "method": "Plane-wave PAW DFT in VASP 6.6.1, at 0 K with no vibrations. rev-vdW-DF2 relaxed the structures, and r²SCAN+rVV10, optB88-vdW and BEEF-vdW are single points on those. The three vdW-DFs use VASP's recommended PAW datasets at 500 eV, and r²SCAN+rVV10 harder ones at 600 eV. The single points have real-space projectors, a dipole correction and on a metal a finer mesh of k-points than the relaxations. Smearing is Gaussian, of 0.15 eV on a metal and otherwise 0.03, and energies are extrapolated to none. At each density, rigid molecules with extended chains were packed from random starts, the learned potential PET-MAD-S with D3 relaxed and varied the best of those, and DFT relaxed the lowest few. The free molecule is the lowest of up to four conformers, with its chain extended. Further searches started with a ring lying flat on the face, and at each density also with an upright molecule beside it. That one was free to leave the face.", "known_errors": "This kind of calculation missed our marks against measured monolayers, each of which was compared at its measured density, or else at the one with the lowest energy per molecule. For 33 layers the change of work function was off by 0.5 to 0.6 eV (69 to 87%, by the functional), mostly too negative, which is about as poor as guessing one value. Only 8 of those were measured from a clean face, and there rev-vdW-DF2 was off by 0.4 eV (56%). The tilts of 22 were off by 23° (109%), mostly too large. The thicknesses of 13 were off by 18%, and the densities of 18 by 19%, both mostly too small. The energies are unchecked. A second, harder search of 55 random layers found a packing over 0.1 eV lower for 3 of them, by up to 0.3 eV (16%). It moved their changes of work function, which depend strongly on the packing, by about 0.14 eV (12%) on average, and by up to 1.6 eV. Finer k-points moved 16 layers' energies by at most 0.02 eV (0.3% on average). The layer is a perfect crystal with at most three molecules in its cell, on a flat face. So small a cell can space the heads unevenly, which overstates a layer's crowding. A real layer has disordered chains, domains and pinholes, and may rebuild the face, as thiolates do on Cu, Ag and Au by binding adatoms. The search started from the stated form of the head, with acidic protons free to move, so another form may be lower. No barrier to forming the layer, or to its falling apart, was calculated. The energies leave out the entropy that a gas loses on binding, and any solvent, so they don't by themselves say which density forms. ", "face": {"name": "bare NiAl(110)", "made": "The slab was cut from the bulk crystal, with 4 atomic layers. The lowest 2 are held at the bulk's places. It keeps the lattice constants of r²SCAN+rVV10, and was relaxed again in each layer's own cell."}, "molecule": {"formula": "C₆H₇N", "smiles": "Nc1ccccc1", "R": "phenyl"}, "equation": "R–NH₂ → RNH₂*", "notation": "* marks what is on the face, and a negative energy is downhill from the clean face and the gas. A tilt is from the face's normal, and the thickness runs from the clean face's highest atom to each molecule's highest, both other than H, and is averaged over the cell's molecules. The change of work function is that of the vacuum level over the face, against that under the slab.", "layers": [{"molecules_per_nm²": 4.33, "area_per_molecule_Å²": 23.1, "molecules_in_the_cell": 2, "k_points": "7×5", "energy_of_the_equation_per_molecule_eV": {"rev-vdW-DF2": -0.9, "r²SCAN+rVV10": -0.96, "optB88-vdW": -1.05, "BEEF-vdW": -0.56}, "energy_per_area_in_rev-vdW-DF2_eV_per_nm²": -3.9, "change_of_work_function_eV": {"rev-vdW-DF2": -2.14, "r²SCAN+rVV10": -2.26, "optB88-vdW": -2.12, "BEEF-vdW": -2.12}, "work_function_of_the_clean_slab_eV": {"rev-vdW-DF2": 4.92, "r²SCAN+rVV10": 4.86, "optB88-vdW": 4.88, "BEEF-vdW": 4.89}, "tilt_of_each_tail_degrees": [30, 32], "thickness_Å": 5.9, "each_molecule's_bonds_to_the_face_Å": ["N–Al 2.23", "N–Al 2.23"], "packings_relaxed_with_the_potential": 80, "DFT's_other_packings_above_it_eV_per_molecule": [0.06, 0.09]}, {"molecules_per_nm²": 3.46, "area_per_molecule_Å²": 28.9, "molecules_in_the_cell": 2, "k_points": "4×8", "energy_of_the_equation_per_molecule_eV": {"rev-vdW-DF2": -0.98, "r²SCAN+rVV10": -1.04, "optB88-vdW": -1.12, "BEEF-vdW": -0.68}, "energy_per_area_in_rev-vdW-DF2_eV_per_nm²": -3.4, "change_of_work_function_eV": {"rev-vdW-DF2": -1.93, "r²SCAN+rVV10": -2.04, "optB88-vdW": -1.94, "BEEF-vdW": -1.91}, "work_function_of_the_clean_slab_eV": {"rev-vdW-DF2": 4.91, "r²SCAN+rVV10": 4.88, "optB88-vdW": 4.89, "BEEF-vdW": 4.91}, "tilt_of_each_tail_degrees": [48, 43], "thickness_Å": 5.3, "each_molecule's_bonds_to_the_face_Å": ["N–Al 2.23", "N–Al 2.20"], "packings_relaxed_with_the_potential": 80, "DFT's_other_packings_above_it_eV_per_molecule": [0.01, 0.06]}], "between_the_densities": {"molecules_per_nm²_with_the_lowest_energy_per_molecule": {"rev-vdW-DF2": 3.46, "r²SCAN+rVV10": 3.46, "optB88-vdW": 3.46, "BEEF-vdW": 3.46}, "one_density_is_within_0.05_eV_of_the_lowest_in_every_method": true, "energy_of_each_added_molecule_eV": {"from 3.46 to 4.33 per nm²": {"rev-vdW-DF2": -0.6, "r²SCAN+rVV10": -0.6, "optB88-vdW": -0.8, "BEEF-vdW": -0.1}}, "note": "An added molecule's energy is a small difference between two layers, which magnifies their errors several times."}, "structure_of_one_layer": {"molecules_per_nm²": 4.33, "cell_Å": [[5.715, 0.0, 0.0], [0.0, 8.082, 0.0], [0.0, 0.0, 30.0]], "atoms_Å": ["Ni 2.86 6.06 1.00 held", "Al 4.29 0.00 1.00 held", "Ni 2.86 0.00 3.02 held", "Al 4.29 2.02 3.02 held", "Ni 2.84 2.02 5.04", "Al 4.29 4.04 5.06", "Ni 2.83 4.06 6.97", "Al 4.28 6.10 7.35", "Ni 2.86 2.02 1.00 held", "Al 4.29 4.04 1.00 held", "Ni 2.86 4.04 3.02 held", "Al 4.29 6.06 3.02 held", "Ni 2.87 6.06 5.05", "Al 4.29 0.01 5.04", "Ni 2.89 0.02 6.96", "Al 4.28 2.06 7.15", "Ni 0.00 6.06 1.00 held", "Al 1.43 0.00 1.00 held", "Ni 0.00 0.00 3.02 held", "Al 1.43 2.02 3.02 held", "Ni 0.02 2.02 5.05", "Al 1.43 4.05 5.04", "Ni 0.03 4.06 6.96", "Al 1.43 6.10 7.16", "Ni 0.00 2.02 1.00 held", "Al 1.43 4.04 1.00 held", "Ni 0.00 4.04 3.02 held", "Al 1.43 6.06 3.02 held", "Ni -0.02 6.06 5.05", "Al 1.43 -0.00 5.06", "Ni -0.03 0.02 6.96", "Al 1.44 2.06 7.35", "N 4.31 5.51 9.50", "C 4.14 6.28 10.69", "C 2.95 6.19 11.43", "C 2.83 6.88 12.63", "C 3.88 7.67 13.11", "C 5.05 7.78 12.36", "C 5.19 7.09 11.15", "H 5.23 5.05 9.46", "H 3.60 4.76 9.41", "H 2.15 5.53 11.08", "H 1.91 6.78 13.22", "H 3.78 8.20 14.06", "H 5.87 8.41 12.71", "H 6.12 7.13 10.59", "N 1.41 1.42 9.49", "C 1.33 2.20 10.68", "C 0.16 2.91 10.96", "C 0.05 3.64 12.14", "C 1.11 3.65 13.06", "C 2.28 2.96 12.77", "C 2.40 2.24 11.58", "H 2.23 0.79 9.47", "H 0.58 0.82 9.34", "H -0.67 2.86 10.24", "H -0.87 4.19 12.35", "H 1.01 4.21 13.99", "H 3.11 2.96 13.48", "H 3.31 1.67 11.37"]}, "run_times": ["rev-vdW-DF2 relaxation of a molecule in VASP, with the learned potential PET-MAD-S choosing the steps (14 atoms): 173 s on 32 vCPUs (AMD EPYC).", "single points of a molecule in VASP, in rev-vdW-DF2, optB88-vdW, BEEF-vdW (14 atoms): 214 s on 32 vCPUs (AMD EPYC).", "single points of a molecule in VASP, in r²SCAN+rVV10 (14 atoms): 139 s on 32 vCPUs (AMD EPYC).", "search over packings with the learned potential PET-MAD-S and D3, 6 runs (60 to 68 atoms): 212 to 817 s each on 32 vCPUs (AMD EPYC, Intel Xeon).", "rev-vdW-DF2 relaxation in VASP, with the learned potential PET-MAD-S choosing the steps, 6 runs (60 to 68 atoms): 865 to 3,128 s each on 32 vCPUs (AMD EPYC, Intel Xeon).", "rev-vdW-DF2 relaxation in VASP, with the learned potential PET-MAD-S choosing the steps, 7 runs (32 to 40 atoms): 754 to 1,128 s each on 16 vCPUs (AMD EPYC, Intel Xeon).", "single points in VASP, in rev-vdW-DF2, optB88-vdW, BEEF-vdW, 5 runs (60 to 68 atoms): 1,114 to 2,735 s each on 32 vCPUs (AMD EPYC, Intel Xeon).", "single points in VASP, in rev-vdW-DF2, optB88-vdW, BEEF-vdW, 5 runs (32 to 40 atoms): 1,207 to 2,583 s each on 16 vCPUs (AMD EPYC, Intel Xeon).", "single points in VASP, in r²SCAN+rVV10, 4 runs (32 to 68 atoms): 4,421 to 9,379 s each on 32 vCPUs (AMD EPYC, Intel Xeon).", "single points in VASP, in rev-vdW-DF2, with spin, 2 runs (60 to 68 atoms): 363 to 409 s each on 32 vCPUs (Intel Xeon)."]}